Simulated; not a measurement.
{"material": "Fm-3m GeTe(110) on P2₁/m TiS₃(001)", "family": "junctions of semiconductors and insulators", "design": {"substrate": "TiS3", "film": "GeTe Fm-3m", "fit": 1}, "method": "One abrupt interface between two stoichiometric slabs in vacuum, at 0 K, with the film strained to the substrate. Indices are on the axes of each space group's standard setting. Each crystal was relaxed beforehand in r²SCAN+rVV10 in VASP. The learned potential PET-MAD ranked its faces and endings, and with D3 chose the arrangement, and but for magnetic metals and some other magnets set the film's thinning and inner displacements and each slab's far face, which DFT holds as they are. r²SCAN+rVV10 in our DFT code (PAW, 480 eV, dipole correction) relaxed up to 6 Å on each side of the interface, and the same atoms of each slab alone, for up to three pairs of endings. The values are those of the pair with the highest work of separation less the cost of its two cuts, which is the potential's less what the bare slabs gain in DFT. Band edges are those of the unstrained bulk crystals in HSE06, plus any spin–orbit shift from r²SCAN in VASP, lined up by the atoms' potentials in each slab's middle, and followed to the interface along any field there.", "check_against_measurements": {"summary": "The valence offsets were compared with published measurements on 103 pairs, whatever face was measured, and the conduction offsets on 40, many of them derived from measured gaps. They were 0.91 and 0.93 eV off (root mean square). Half of the valence offsets were within 0.38 eV, but 19 missed by over 1 eV, and the worst by 3.9 eV. Sorted afterwards, those with a face that is said to be made neutral by a partly filled plane, or with a warning of a field, did no better than predicting no change, and those with a gap of over 6 eV were about 1.2 eV off. The work and the dipole are unchecked. About a fifth of the library was added after this comparison: most of its magnets, ordered alloys and semimetals, every crystal of over 24 atoms, and those with Pr, Nd or a noble gas.", "properties": {"valence offset": {"bar": "missed, with a mean error in a change of 0.92 eV, against a bar of 0.35 and 1.76 for predicting no change", "least_change_taken_as_resolved": "0.95 eV"}, "conduction offset": {"bar": "missed, with a mean error in a change of 0.70 eV, against a bar of 0.35 and 1.42 for predicting no change", "least_change_taken_as_resolved": "0.95 eV"}}}, "known_limit": "Our DFT code often warns that a k-mesh, which is shifted off Γ, lacks the crystal's symmetry. For 107 bulk crystals with that warning, the HSE06 gaps were within 0.1 eV of VASP's. Its effect on the slabs is untested.", "warnings": ["Spin–orbit coupling may close or invert GeTe's gap, which these edges don't allow for, so they may be out by a few tenths of an eV.", "Nothing tests how far the two crystals would react in time, or whether this interface could be grown. Other faces, endings or oxygen contents can give very different values."], "caution": "Some of these results are doubtful; see the notes after them.", "substrate": {"formula": "TiS3", "space_group": "P2_1/m", "lattice_lengths_A": [4.988, 3.403, 8.81], "face": "(001)", "cells_in_the_ending": 1, "outer_planes_before_relaxing": "S₂, Ti at 1.5 Å, S at 2.4 Å", "on_the_relaxed_bare_face": "each element's outermost atom lies at a depth of 0.0 Å for S and 1.5 Å for Ti", "hse06_gap_eV": 1.09, "r2scan_rvv10_gap_without_spin_orbit_coupling_eV": 0.49, "spin_orbit_coupling_included": false, "bare_ionisation_energy_eV": 5.85, "bare_electron_affinity_eV": 4.76}, "film": {"formula": "GeTe", "space_group": "Fm-3m", "lattice_lengths_A": [5.945, 5.945, 5.945], "face": "(110)", "cells_in_the_ending": 1, "outer_planes_before_relaxing": "GeTe, GeTe at 2.1 Å", "on_the_relaxed_bare_face": "each element's outermost atom lies at a depth of 0.0 Å for Te and 0.2 Å for Ge", "note": "The lattice lengths are the unstrained crystal's, and the bare levels the strained film's.", "hse06_gap_eV": 0.28, "r2scan_rvv10_gap_without_spin_orbit_coupling_eV": 0.12, "spin_orbit_coupling_included": true, "bare_ionisation_energy_eV": 4.6, "bare_electron_affinity_eV": 4.32}, "fit": "2 cells of GeTe(110) on 3 of TiS₃(001), with [001] along [1-10], in 50.9 Å² and 116 atoms; the film is strained by +2.8% and −0.9% in the plane and −0.2% along its normal", "values": {"valence_offset_eV": 0.91, "conduction_offset_eV": 0.11, "work_of_separation_J_per_m2": 0.31, "shortest_distance_across_A": 3.37, "interface_dipole_eV": -0.34, "alignment": "between types I and II, as the two conduction edges are nearly level"}, "standard_errors": {"valence_offset_eV": 0.2, "conduction_offset_eV": 0.2, "interface_dipole_eV": 0.2}, "definitions": {"valence_offset_eV": "The film's valence edge less the substrate's.", "conduction_offset_eV": "The film's conduction edge less the substrate's.", "work_of_separation_J_per_m2": "The energy to part the interface into two relaxed slabs, with the film still strained.", "shortest_distance_across_A": "The shortest distance between an atom of the substrate and one of the film.", "interface_dipole_eV": "How far joining raises the film's levels against the substrate's, from where a common vacuum level puts them.", "standard_errors": "Rough allowances for tied endings, a field in a slab, charge in r²SCAN's bands or a semimetal's gap on the k-mesh. They aren't statistical, and leave out the method's own error."}, "search": ["the learned potential PET-MAD, with D3's dispersion, relaxed 32 placings, and has a work of separation of 0.34 J/m² for this one", "TiS₃ ends, before relaxing and in one cell of its face, in S₂, Ti at 1.5 Å, S at 2.4 Å", "GeTe ends, before relaxing and in one cell of its face, in GeTe, GeTe at 2.1 Å"], "other_endings": [], "bonding": "shortest distance across 3.37 Å (Ge–S, the film's atom first); contacts within 1.17 times their covalent radii and 0.7 Å of both atoms' shortest: none", "structure": {"cell_A": [[3.403, 4.988, 0.0], [-6.806, 4.988, 0.0], [0.0, 0.0, 60.48]], "symbols": "S S Ti S S Ti S S S S Ti S S Ti S S S S Ti S S Ti S S S S Ti S S Ti S S S S Ti S S Ti S S S S Ti S S Ti S S S S Ti S S Ti S S S S Ti S S Ti S S S S Ti S S Ti S S Ge Te Ge Te Ge Te Ge Te Ge Te Ge Te Ge Te Ge Te Ge Te Ge Te Ge Te Ge Te Ge Te Ge Te Ge Te Ge Te Ge Te Ge Te Ge Te Ge Te Ge Te Ge Te", "substrate_atoms": 72, "positions_from_the_learned_potential_A": [[-5.95, 4.88, 6.52], [-2.56, 6.91, 6.52], [-0.85, 5.89, 8.02], [-4.25, 3.4, 8.92], [-2.55, 5.89, 9.78], [-2.55, 8.38, 10.68], [-0.85, 7.36, 12.17], [-4.25, 4.4, 12.19], [-2.55, 6.02, 15.23], [-2.55, 8.05, 15.26], [-0.85, 7.02, 16.74], [-4.25, 4.53, 17.64], [-2.55, 7.02, 18.52], [-5.96, 4.53, 19.41], [-4.25, 3.51, 20.9], [-0.85, 5.53, 20.93], [-2.55, 7.16, 23.96], [-2.55, 9.18, 23.99], [-4.25, 3.17, 25.48], [-0.85, 5.66, 26.37], [-2.55, 8.16, 27.24], [-2.55, 5.67, 28.13], [-4.23, 4.64, 29.62], [-0.86, 6.69, 29.62], [0.86, 4.88, 6.52], [0.84, 1.92, 6.52], [-4.25, 5.89, 8.02], [-4.25, 8.39, 8.92], [-5.95, 5.89, 9.78], [0.85, 3.39, 10.68], [-4.25, 7.36, 12.17], [2.55, 4.4, 12.19], [-5.96, 6.02, 15.23], [0.85, 3.06, 15.26], [-4.25, 7.02, 16.74], [2.55, 4.53, 17.64], [0.85, 2.03, 18.52], [0.85, 4.53, 19.41], [-4.25, 8.49, 20.9], [-4.25, 5.53, 20.93], [0.85, 2.17, 23.96], [0.85, 4.2, 23.99], [-4.25, 8.16, 25.48], [-4.25, 5.67, 26.37], [0.85, 3.17, 27.25], [-5.95, 5.66, 28.13], [2.54, 4.65, 29.63], [-4.26, 6.67, 29.66], [-2.55, 4.88, 6.52], [-2.56, 1.92, 6.52], [-0.85, 0.9, 8.02], [-0.85, 3.4, 8.92], [0.85, 5.89, 9.78], [-2.55, 3.39, 10.68], [-0.85, 2.37, 12.17], [-0.85, 4.4, 12.19], [0.85, 6.02, 15.23], [-2.55, 3.06, 15.26], [-0.85, 2.03, 16.74], [-0.85, 4.53, 17.64], [-2.55, 2.03, 18.52], [-2.55, 4.53, 19.41], [-0.85, 3.51, 20.9], [2.55, 5.53, 20.93], [-2.55, 2.17, 23.96], [-2.55, 4.2, 23.99], [-0.85, 3.17, 25.48], [-0.85, 0.68, 26.37], [-2.55, 3.17, 27.24], [0.85, 5.67, 28.13], [-0.85, 4.65, 29.65], [-0.83, 1.69, 29.62], [-0.78, 4.13, 53.7], [0.78, 6.37, 53.96], [-0.83, 7.79, 52.08], [-2.62, 5.15, 51.88], [-0.78, 4.18, 49.53], [0.79, 6.4, 49.6], [-0.88, 7.71, 47.57], [-2.58, 5.22, 47.57], [-0.88, 3.97, 45.48], [0.82, 6.46, 45.48], [-0.88, 7.71, 43.38], [-2.58, 5.22, 43.38], [-0.88, 3.97, 41.28], [0.82, 6.46, 41.28], [-0.88, 7.71, 39.18], [-2.58, 5.22, 39.18], [-0.79, 4.21, 37.18], [0.8, 6.41, 37.17], [-0.81, 7.82, 34.71], [-2.59, 5.17, 34.84], [-0.73, 4.19, 32.97], [0.81, 6.43, 32.87], [-4.18, 6.63, 53.7], [-2.62, 8.86, 53.96], [2.58, 5.29, 52.08], [0.79, 2.66, 51.88], [-4.18, 6.68, 49.53], [-2.61, 8.89, 49.6], [2.52, 5.22, 47.57], [0.82, 2.72, 47.57], [-4.29, 6.46, 45.48], [-2.58, 8.96, 45.48], [2.52, 5.22, 43.38], [0.82, 2.72, 43.38], [-4.29, 6.46, 41.28], [-2.58, 8.96, 41.28], [2.52, 5.22, 39.18], [0.82, 2.72, 39.18], [-4.2, 6.7, 37.18], [-2.61, 8.9, 37.17], [2.6, 5.32, 34.7], [0.81, 2.68, 34.85], [-4.15, 6.67, 32.98], [-2.59, 8.9, 32.84]], "relaxed_positions_A": [[-5.95, 4.88, 6.52], [-2.56, 6.91, 6.52], [-0.85, 5.89, 8.02], [-4.25, 3.4, 8.92], [-2.55, 5.89, 9.78], [-2.55, 8.38, 10.68], [-0.85, 7.36, 12.17], [-4.25, 4.4, 12.19], [-2.55, 6.02, 15.23], [-2.55, 8.05, 15.26], [-0.85, 7.02, 16.74], [-4.25, 4.53, 17.64], [-2.55, 7.02, 18.52], [-5.96, 4.53, 19.41], [-4.25, 3.51, 20.9], [-0.85, 5.53, 20.93], [-2.55, 7.16, 23.96], [-2.55, 9.18, 23.99], [-4.25, 3.17, 25.48], [-0.85, 5.67, 26.37], [-2.55, 8.16, 27.25], [-2.55, 5.68, 28.14], [-4.24, 4.65, 29.64], [-0.85, 6.7, 29.64], [0.86, 4.88, 6.52], [0.84, 1.92, 6.52], [-4.25, 5.89, 8.02], [-4.25, 8.39, 8.92], [-5.95, 5.89, 9.78], [0.85, 3.39, 10.68], [-4.25, 7.36, 12.17], [2.55, 4.4, 12.19], [-5.96, 6.02, 15.23], [0.85, 3.06, 15.26], [-4.25, 7.02, 16.74], [2.55, 4.53, 17.64], [0.85, 2.03, 18.52], [0.85, 4.53, 19.41], [-4.25, 8.49, 20.9], [-4.25, 5.53, 20.93], [0.85, 2.17, 23.96], [0.85, 4.2, 23.99], [-4.25, 8.16, 25.48], [-4.26, 5.67, 26.37], [0.85, 3.17, 27.25], [-5.96, 5.67, 28.15], [2.53, 4.65, 29.64], [-4.26, 6.69, 29.66], [-2.55, 4.88, 6.52], [-2.56, 1.92, 6.52], [-0.85, 0.9, 8.02], [-0.85, 3.4, 8.92], [0.85, 5.89, 9.78], [-2.55, 3.39, 10.68], [-0.85, 2.37, 12.17], [-0.85, 4.4, 12.19], [0.85, 6.02, 15.23], [-2.55, 3.06, 15.26], [-0.85, 2.03, 16.74], [-0.85, 4.53, 17.64], [-2.55, 2.03, 18.52], [-2.55, 4.53, 19.41], [-0.85, 3.51, 20.9], [2.55, 5.53, 20.93], [-2.55, 2.17, 23.96], [-2.55, 4.2, 23.99], [-0.85, 3.17, 25.48], [-0.85, 0.68, 26.37], [-2.55, 3.18, 27.25], [0.85, 5.68, 28.14], [-0.85, 4.66, 29.66], [-0.84, 1.7, 29.65], [-0.79, 4.1, 53.68], [0.77, 6.33, 53.94], [-0.84, 7.75, 52.06], [-2.63, 5.11, 51.85], [-0.79, 4.15, 49.5], [0.78, 6.36, 49.58], [-0.9, 7.67, 47.55], [-2.6, 5.18, 47.55], [-0.9, 3.93, 45.45], [0.8, 6.43, 45.45], [-0.9, 7.67, 43.35], [-2.6, 5.18, 43.35], [-0.9, 3.93, 41.25], [0.8, 6.43, 41.25], [-0.9, 7.67, 39.16], [-2.6, 5.18, 39.16], [-0.78, 4.18, 37.17], [0.81, 6.38, 37.1], [-0.82, 7.8, 34.74], [-2.6, 5.16, 34.88], [-0.73, 4.18, 33.02], [0.82, 6.38, 32.88], [-4.19, 6.59, 53.68], [-2.64, 8.83, 53.94], [2.56, 5.26, 52.06], [0.77, 2.62, 51.85], [-4.2, 6.64, 49.5], [-2.62, 8.86, 49.58], [2.51, 5.18, 47.55], [0.8, 2.68, 47.55], [-4.3, 6.43, 45.45], [-2.6, 8.92, 45.45], [2.51, 5.18, 43.35], [0.8, 2.68, 43.35], [-4.3, 6.43, 41.25], [-2.6, 8.92, 41.25], [2.51, 5.18, 39.16], [0.8, 2.68, 39.16], [-4.18, 6.67, 37.17], [-2.6, 8.87, 37.1], [2.6, 5.3, 34.74], [0.81, 2.67, 34.88], [-4.14, 6.67, 33.03], [-2.59, 8.87, 32.85]], "largest_force_eV_per_A": 0.024}, "notes_on_the_results": {"warnings": ["In r²SCAN's narrower gaps the two crystals' bands overlap, so charge that passes between them may make the offsets too small."]}, "run_times": ["structure search with the learned potential PET-MAD and D3 (116 atoms): 261 s on 16 vCPUs (AMD EPYC).", "r²SCAN+rVV10 potentials and edges of a bulk crystal in our DFT code, 2 runs (2 to 8 atoms): 3 to 4 s each on 16 vCPUs (AMD EPYC).", "HSE06 band edges of a bulk crystal in our DFT code, 2 runs (2 to 8 atoms): 5 to 6 s each on 16 vCPUs (AMD EPYC).", "r²SCAN+rVV10 relaxation of a slab in our DFT code, 3 runs (44 to 116 atoms): 163 to 277 s each on 16 vCPUs (Intel Xeon).", "r²SCAN+rVV10 single point of a slab in our DFT code, 3 runs (44 to 116 atoms): 28 to 155 s each on 16 vCPUs (AMD EPYC)."]}